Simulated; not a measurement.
{"formula": "CaHfTi2O7", "space_group": "P-1", "property": "orbital make-up of the electronic states", "method": {"name": "r²SCAN, with Löwdin's projections of the states", "program": "our DFT code", "known_error": "In our tests on 61 crystals, our DFT code and VASP agreed within 0.05 eV on a centre and 1 point on a share nine times in ten, but another choice of orbitals often changes a share by 10 to 60% of itself, and typically moves a centre by 0.1 eV, or by 0.3 for an early metal's d and 0.7 for a metal's p."}, "notes": ["Our DFT code projects the states on free atoms' orbitals, made orthogonal by Löwdin's method, and our own script averages over energy, so counts and shares are approximate.", "A shell's centre is the mean energy of the middle 80% of its filled states, over all its element's atoms, and its marks are the means around their 10% and 90% points. Its count includes its share of the bonds, so a formally empty shell has one too.", "What a shell has below the lowest energy that is counted, as in the 2s bands of N, O and F, is left out, so its count can be short.", "Energies are from the valence-band top, and states are counted down to −12 eV. A shell may have gaps between its marks, so its centre is a mean and needn't be a level. Weight in a distant band can pull a mark far out, and the centre too.", "The shares of the highest filled and the lowest empty state are means over any states that are degenerate with them. Those within 0.3 eV can differ, since a flatter band nearby can outweigh that state.", "The rest of the states lies in shells that aren't named, such as most elements' outer s, or in no orbital, as between the atoms. Most metals' empty p shells aren't projected on, so their neighbours' counts and shares take in part of that weight.", "The empty d shell of Ca is projected on for the shares, and not for the counts.", "The d shell of Ca is wide enough to take in part of the neighbours' states, so its weight in the filled states can be too high.", "These states are calculated without spin–orbit coupling, which would split Hf 5d.", "The remaining notes are on the crystal's structure and ground state.", "In a wide-gap oxide of Ti, V, Nb, Ta, Mo or W, the gap in r²SCAN is typically 0 to 15% below the measured edge of absorption, by our tests."], "structure": {"cell": {"a": 7.188, "b": 7.216, "c": 11.335, "alpha": 81.03, "beta": 80.87, "gamma": 60.64}, "sites": [["Ca", "2i", 0.0002, 0.2451, 0.0095], ["Ca", "2i", 0.2527, 0.4995, 0.4998], ["Hf", "2i", 0.2544, 0.9989, 0.4756], ["Hf", "2i", 0.4993, 0.7551, 0.9739], ["Ti", "2i", 0.0838, 0.4774, 0.2531], ["Ti", "2i", 0.1272, 0.8768, 0.2454], ["Ti", "2i", 0.3589, 0.6341, 0.7475], ["Ti", "2i", 0.374, 0.1287, 0.7515], ["O", "2i", 0.0381, 0.882, 0.4178], ["O", "2i", 0.0666, 0.2226, 0.7858], ["O", "2i", 0.0775, 0.838, 0.7825], ["O", "2i", 0.1111, 0.3256, 0.4015], ["O", "2i", 0.1655, 0.3927, 0.1032], ["O", "2i", 0.2111, 0.8764, 0.0706], ["O", "2i", 0.2444, 0.4458, 0.7219], ["O", "2i", 0.2991, 0.5553, 0.2784], ["O", "2i", 0.3397, 0.9248, 0.2933], ["O", "2i", 0.3774, 0.1166, 0.5823], ["O", "2i", 0.3798, 0.705, 0.5734], ["O", "2i", 0.3808, 0.1247, 0.9207], ["O", "2i", 0.3841, 0.5344, 0.9163], ["O", "2i", 0.4438, 0.8353, 0.792]], "relaxed_in": "r²SCAN", "starting_structure": "a guess, made by putting other elements into another crystal's structure, and relaxing or resizing it with learned potentials"}, "values": {"filled_shells": {"Hf 5d": {"electrons_per_atom": 1.6, "centre_eV": -3.01, "lower_mark_eV": -4.2, "upper_mark_eV": -1.2}, "Ti 3d": {"electrons_per_atom": 1.9, "centre_eV": -3.11, "lower_mark_eV": -4.4, "upper_mark_eV": -1.2}, "O 2p": {"electrons_per_atom": 5.0, "centre_eV": -2.14, "lower_mark_eV": -4.1, "upper_mark_eV": -0.5}}, "shares_within_0.3_eV_of_the_valence_band_top_percent": {"O 2p": 95, "Ti 3d": 2, "Ca 3d": 1, "Hf 5d": 1, "the rest": 2}, "shares_within_0.3_eV_of_the_conduction_band_bottom_percent": {"Ti 3d": 89, "O 2p": 7, "Hf 5d": 2, "the rest": 2}, "shares_of_the_highest_filled_state_percent": {"O 2p": 96, "Ti 3d": 1, "Ca 3d": 1, "the rest": 2}, "shares_of_the_lowest_empty_state_percent": {"Ti 3d": 92, "O 2p": 6, "Hf 5d": 1, "the rest": 2}}, "ground_state": {"method": "r²SCAN", "program": "our DFT code", "energy_above_hull_meV_per_atom": 0, "magnetic_order": "none"}, "run_times": {"this_property": ["Our DFT code, r²SCAN single point with density of states, 2 runs (44 atoms, 48 k-points, 405-point k-mesh for the density of states): 3.9 to 4.0 min each on 16 vCPUs (AMD EPYC).", "Of these, the runs added for the analysis of the shells (methods run: r²SCAN) used 62 vCPU-minutes.", "Of these, the runs added for the analysis of the band edges (methods run: r²SCAN) used 65 vCPU-minutes.", "A calculation may also rest on runs that weren't added for it."]}}